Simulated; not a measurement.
{"formula": "Fr3TeF8", "space_group": "I-42m", "property": "magnetic ordering temperature, exchange couplings and magnons", "method": {"name": "r²SCAN linear response, with a classical Monte Carlo", "program": "The DFT code and UppASD 6.0.2", "known_error": "Our tests had too few crystals with such spins to give its error."}, "notes": ["The spins are turned slightly, with all the electrons free to relax, and the energy is mapped on E = −Σ J e·e over pairs of unit vectors, so a positive J favours parallel spins.", "The response is on a k-mesh of 64 points, with 252 empty bands and a smearing of 0.05 eV.", "The Curie–Weiss temperature is much rougher than an ordering temperature, and can have the wrong sign where couplings compete.", "An element's sites are numbered as they come in the structure.", "The values leave out spin–orbit coupling.", "The remaining notes are on the crystal's structure and ground state.", "Nearly all the compounds of Fr from which the hull is built are copies of like elements' compounds, so a missing competing phase is likelier than usual.", "r²SCAN can choose the wrong magnetic order, or give one to a crystal that really has none."], "caution": "Some of these results are doubtful; see the notes after them.", "values": {"neel_temperature_K": null}, "structure": {"cell": {"a": 7.368, "c": 9.295}, "sites": [["Fr", "2a", 0, 0, 0], ["Fr", "4d", 0, 0.5, 0.25], ["Te", "2b", 0, 0, 0.5], ["F", "8i", 0.118, 0.118, 0.3165], ["F", "8i", 0.1903, 0.1903, 0.5643]], "relaxed_in": "r²SCAN", "starting_structure": "a guess, made by putting other elements into another crystal's structure, with its cell estimated from like compounds, by learned potentials and a fit to DFT's volumes"}, "ground_state": {"method": "r²SCAN", "program": "dft", "energy_above_hull_meV_per_atom": 14, "magnetic_order": "antiferromagnetic"}, "notes_on_the_results": {"notes": ["None of the figures below is given as a value, since its spins lie on molecules or small clusters, whose atoms turn together, and the model takes each atom for a spin of its own.", "In this calculation it is an insulator, with a gap of 0.50 eV. That is judged on a k-mesh, between whose points so narrow a gap may close. Its spins are Te 0.65 and F2 0.07 μB, with what they induce around them.", "The chief couplings in meV, each with the first atom's number of such neighbours and how their spins lie: Te–F2 +32.5 (4 at 2.07 Å, parallel); F2–F2 +4.0 (2 at 3.05 Å, parallel), +4.9 (1 at 3.97 Å, parallel); Te–Te −0.7 (8 at 6.98 Å, opposed).", "All of one atom's couplings add up to: Te +137, F2 +46.1 meV. In such a sum each counts as positive where it favours this order. The model fades them out between 7 and 14 Å, and each sum is of the faded ones, though the chief couplings are given whole. In the model, parallel spins lie 1.8 meV per spin above this order, with the structure held.", "In the model this order is stable against every small turn, so no spiral, canting or other order lies lower.", "In a classical Monte Carlo (UppASD) it orders at 19 K, against 290 K in mean field. The Curie–Weiss temperature is +90 K for these classical spins.", "Magnons, by UppASD's linear spin-wave theory without anisotropy: their band is 1400 meV wide, and long waves travel at 14 km/s in the fastest direction and 10 in the slowest. The highest magnons lie above this calculation's gap of about 0.50 eV, though the theory assumes that they lie far below the electrons' own excitations. So their bandwidth may be far too high.", "With the same couplings, quantum spins that all had one S would have mean-field and Curie–Weiss temperatures (S + 1)/S times as large as these classical ones. But the model's moments differ in size, and if the real spins do too, no such factor holds.", "The remaining notes are on the crystal's structure and ground state.", "In r²SCAN, a gap as narrow as this crystal's is often half the real one, or less.", "By the formula's charges, its Te has a partly filled s shell, so in the real crystal those ions may split into two valences, and have no moments. In our tests the lowest forms of BaBiO₃, SrBiO₃ and BiO₂ had two Bi sites and no moments."]}, "run_times": {"this_property": ["r²SCAN single point (24 atoms, 36 k-points, spin-polarised, light settings): 84 s on 4 vCPUs (Intel Xeon).", "r²SCAN single point with exchange couplings (24 atoms, 64 k-points, spin-polarised): 21 min on 16 vCPUs (Intel Xeon).", "UppASD, classical Heisenberg Monte Carlo temperature scan with the model's ground state and spin waves (10 spins and 1,122 couplings per cell, supercells of some thousands of spins): 19 s on 16 vCPUs (Intel Xeon).", "Together these used 5.8 vCPU-hours."]}}